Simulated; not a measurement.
{"property": "local vibrational modes of a defect", "host": "zinc-blende InP", "formula": "InP", "defect": "Be on a site of In paired with Si on a site of In", "symbol": "Be_In–Si_In", "charge": "0", "space_group_of_the_host": "F-43m", "series": ["Local modes of Be on a site of In paired with another defect, in zinc-blende InP", "Local modes of Be_In–Si_In in zinc-blende InP, by charge", "Local modes of Be_In–Si_In(0) across hosts"], "method": "Every value is calculated by DFT, and not measured, in the plane-wave PAW program VASP 6.6.1, and is in the meta-GGA r²SCAN unless it's under another method's name. The cell has 64 sites, on the lattice of r²SCAN in our DFT code, with a shifted 2×2×2 k-mesh, a cutoff of 500 eV and the PAW files Be, In_d, P_GW and Si. Each run began with a rough one in PBEsol. The form and spin that it starts from were the lowest at this charge in HSE06, in a search of many sites, shapes and spins in our DFT code, on an earlier build, in which this charge is stable for some Fermi levels. That leaves out states whose carrier spreads into the host's bands. Such a search misses a lower form in about 4% of cases. r²SCAN relaxed that start, and moved each light atom (Be#1 and Si#2) by ±0.02 Å along three axes. The other force constants began as the perfect supercell's in r²SCAN, with guessed springs for new bonds. Those that a local mode needs were then calculated, by further moves along it, until at least 95% of it lay along calculated moves. That analysis is by our own code. To compare methods, r²SCAN, the screened hybrid HSE06 and the GGAs PBEsol and RPBE were each set to relax the defect in a cell of 64 sites with one k-point, and to move it there along the highest of those modes, up to three (only the highest of a degenerate set), allowing for a small change in their shape. All keep that one lattice. Each method's own would change its values. There is no dispersion term, spin–orbit coupling, temperature or zero-point expansion of the lattice.", "lab_check": "For modes of heavier atoms, r²SCAN passed a check against 45 measured lines in semiconductors, with none in an oxide. It found no mode for one. Its harmonic values of the rest were 2.0% off on average and 9% at worst, and its changes between defects in one host were 8% off, with the right sign in 269 of the 270 that were over 3%. HSE06 was about 2% off, and PBEsol and RPBE 3 to 4% too low. Over both H and heavier atoms, 45 isotope shifts were 4.6% off. Most of the measured lines were read in abstracts, reviews and tables, and no mode in a gap of the host's bands was among them.", "known_error": "No larger cell was tried in this host. In silicon, a cell of this size with this k-mesh mostly gave wavenumbers up to 3% lower than one of 216 sites, and another structure for H beside Pt or Ag. Harder PAW files at 950 eV changed 115 defects' modes by 0.5% on average and 7% at most. Moving every atom changed three defects' by at most 0.2%. A mode near a band's edge can count as local in one cell and not in another, and one can be missed if it's weakly localised, above all in a gap, or if it lies mostly on a displaced neighbour. Under 1,000 cm⁻¹ HSE06's values, which come from its forces, are now and then rough. ", "definitions": "A local mode here lies outside the perfect crystal's phonon bands (over 1% above their top, or in a gap and 2.5% clear of them), and has at least 30% of its kinetic energy on the light atoms and their neighbours. The defect's other atoms may have modes of their own, which are given apart, and only where they were calculated and lie over 2% above the bands. The point group is that of the atoms within about 3 Å of the defect, to 0.05 Å. Modes that it makes degenerate are given as one, at their mean, since the cell's shape and its k-points can split them, and can lower the point group too. Wavenumbers are harmonic unless they're called anharmonic, and are for each element's commonest isotope. Whether a mode shows in infrared absorption or Raman scattering isn't calculated. A light atom's force constants and own wavenumbers are with every other atom held, along its three principal axes, and aren't lines of a spectrum. Its quartiles are those of the wavenumbers among which its kinetic energy along that axis is shared once all atoms move. Inside the host's bands these are rough, since they rest mostly on the perfect crystal's force constants, and are no sharp lines. A small v is a vacancy.", "notes": ["In the run with a net spin of 2 μB the energy stopped changing before the density was self-consistent, so that energy is rough.", "It may have further local modes, whose calculation didn't settle.", "A light atom's bond is 1.1% off that of the search, whose cell had 216 sites, so this cell may be too small for it."], "structure_in_r²SCAN": {"shape": "One Be lies on a 4-fold site of In, with 4 P at 2.24 to 2.40 Å. One Si lies on a 4-fold site of In, with 4 P at 2.32 to 2.34 Å. Those two atoms are 4.06 Å apart.", "point_group": "Cs", "atoms_Å": {"Be#1": "0.000 0.000 0.000", "Si#2": "2.871 -0.069 -2.870", "P#3": "-1.349 1.257 -1.278", "P#4": "1.278 1.256 1.350", "P#5": "-1.316 -1.363 1.316", "P#6": "1.581 1.278 -4.246", "P#7": "4.246 1.279 -1.580", "P#8": "1.450 -1.249 -1.450", "P#9": "4.234 -1.393 -4.234"}, "largest_force_left_eV/Å": 0.004}, "electrons_in_r²SCAN": {"net_spin_μB": 0, "least_gap_within_one_spin_at_the_k_point_eV": 1.85, "energies_of_other_net_spins_above_it_unrelaxed_with_64_sites_and_one_k_point_eV": {"2 μB": 1.8}}, "top_of_the_host's_phonon_bands_in_r²SCAN": "341 cm⁻¹, from the force constants of a perfect cell of 216 sites. Those lack the long-range field of the longest longitudinal optical waves, which may lie higher, or in a gap. Without that field a gap among the optical bands can also close, and a mode in it then isn't listed.", "local_modes": [{"r²SCAN_wavenumber_cm⁻¹": 476, "degeneracy": 1, "lies": "40% above the host's phonon bands", "shares_of_its_kinetic_energy": {"Be#1": 0.83, "P#3": 0.08, "P#4": 0.08}, "moves_for_a_longest_of_1": {"Be#1": "0.71 0.00 0.71", "P#3": "-0.10 0.07 -0.11", "P#4": "-0.10 -0.07 -0.11"}, "changes_of_bonds_with_those_moves": {"Be#1–P#3": 0.99, "Be#1–P#4": -0.99}, "direction_of_Be#1's_move": "0° from a ⟨110⟩ direction", "by_method_with_64_sites_and_one_k_point_cm⁻¹": {"r²SCAN": 479, "HSE06": 479, "PBEsol": 482, "RPBE": 487}, "methods'_range_as_%_of_their_mean": 1.7}, {"r²SCAN_wavenumber_cm⁻¹": 445, "degeneracy": 1, "lies": "30% above the host's phonon bands", "shares_of_its_kinetic_energy": {"Be#1": 0.74, "P#3": 0.06, "P#4": 0.06, "Si#2": 0.05, "P#8": 0.04, "P#5": 0.03}, "moves_for_a_longest_of_1": {"Be#1": "0.16 0.98 -0.16", "Si#2": "0.04 0.13 -0.05", "P#3": "0.05 -0.12 0.07", "P#4": "-0.07 -0.12 -0.05", "P#5": "-0.03 -0.10 0.03", "P#8": "-0.04 -0.11 0.04"}, "changes_of_bonds_with_those_moves": {"Be#1–P#3": -0.68, "Be#1–P#4": -0.68, "Be#1–P#5": 0.85, "Be#1–P#8": 0.33, "Si#2–P#6": -0.12, "Si#2–P#7": -0.12, "Si#2–P#8": 0.23}, "direction_of_Be#1's_move": "13° from a ⟨100⟩ direction", "isotopes_in_r²SCAN": [{"change": "³⁰Si in place of ²⁸Si at Si#2", "wavenumber_cm⁻¹": 444, "shift_cm⁻¹": -0.7}], "by_method_with_64_sites_and_one_k_point_cm⁻¹": {"r²SCAN": 445, "HSE06": 456, "PBEsol": 452, "RPBE": 461}, "methods'_range_as_%_of_their_mean": 3.5}, {"r²SCAN_wavenumber_cm⁻¹": 408, "degeneracy": 1, "lies": "19% above the host's phonon bands", "shares_of_its_kinetic_energy": {"Si#2": 0.59, "P#6": 0.18, "P#7": 0.18}, "moves_for_a_longest_of_1": {"Si#2": "0.70 0.00 0.72", "P#6": "-0.31 0.25 -0.35", "P#7": "-0.34 -0.24 -0.30", "P#8": "-0.08 0.00 -0.10", "P#9": "-0.09 0.00 -0.10"}, "changes_of_bonds_with_those_moves": {"Si#2–P#6": 1.34, "Si#2–P#7": -1.32}, "direction_of_Si#2's_move": "1° from a ⟨110⟩ direction", "isotopes_in_r²SCAN": [{"change": "³⁰Si in place of ²⁸Si at Si#2", "wavenumber_cm⁻¹": 400, "shift_cm⁻¹": -8.1}], "by_method_with_64_sites_and_one_k_point_cm⁻¹": {"r²SCAN": 408, "HSE06": 416, "PBEsol": 399, "RPBE": 413}, "methods'_range_as_%_of_their_mean": 4.1}, {"r²SCAN_wavenumber_cm⁻¹": 403, "degeneracy": 1, "lies": "18% above the host's phonon bands", "motion": "It's shared by Be#1 and Si#2.", "shares_of_its_kinetic_energy": {"Si#2": 0.51, "Be#1": 0.14, "P#8": 0.13, "P#7": 0.07, "P#6": 0.06, "P#9": 0.04, "P#5": 0.03}, "moves_for_a_longest_of_1": {"Be#1": "-0.57 -0.41 0.58", "Si#2": "0.57 0.61 -0.55", "P#3": "0.04 0.04 -0.08", "P#4": "0.08 0.05 -0.04", "P#5": "0.14 0.09 -0.14", "P#6": "0.03 -0.23 0.23", "P#7": "-0.24 -0.24 -0.03", "P#8": "-0.28 -0.26 0.28", "P#9": "-0.18 -0.01 0.17"}, "changes_of_bonds_with_those_moves": {"Be#1–P#3": 0.26, "Be#1–P#4": 0.25, "Be#1–P#5": -1.11, "Be#1–P#8": 0.28, "Si#2–P#6": -0.65, "Si#2–P#7": -0.69, "Si#2–P#8": 1.47, "Si#2–P#9": -0.51}, "direction_of_Si#2's_move": "2° from a ⟨111⟩ direction", "isotopes_in_r²SCAN": [{"change": "³⁰Si in place of ²⁸Si at Si#2", "wavenumber_cm⁻¹": 396, "shift_cm⁻¹": -6.8}]}, {"r²SCAN_wavenumber_cm⁻¹": 397, "degeneracy": 1, "lies": "16% above the host's phonon bands", "shares_of_its_kinetic_energy": {"Si#2": 0.58, "P#9": 0.19, "P#6": 0.07, "P#7": 0.07, "P#8": 0.03}, "moves_for_a_longest_of_1": {"Be#1": "-0.17 -0.13 0.17", "Si#2": "-0.48 0.74 0.47", "P#6": "0.20 -0.26 0.09", "P#7": "-0.08 -0.26 -0.20", "P#8": "0.16 -0.03 -0.16", "P#9": "0.30 -0.36 -0.29"}, "changes_of_bonds_with_those_moves": {"Be#1–P#3": 0.11, "Be#1–P#4": 0.11, "Be#1–P#5": -0.32, "Be#1–P#8": 0.34, "Si#2–P#6": -0.73, "Si#2–P#7": -0.72, "Si#2–P#8": -0.38, "Si#2–P#9": 1.52}, "direction_of_Si#2's_move": "13° from a ⟨111⟩ direction", "isotopes_in_r²SCAN": [{"change": "³⁰Si in place of ²⁸Si at Si#2", "wavenumber_cm⁻¹": 389, "shift_cm⁻¹": -7.7}]}, {"r²SCAN_wavenumber_cm⁻¹": 363, "degeneracy": 1, "lies": "6% above the host's phonon bands", "shares_of_its_kinetic_energy": {"Be#1": 0.51, "P#4": 0.09, "P#3": 0.08, "P#8": 0.07, "P#5": 0.07, "Si#2": 0.05}, "moves_for_a_longest_of_1": {"Be#1": "-0.68 0.30 0.67", "Si#2": "-0.08 -0.14 0.07", "P#3": "0.18 -0.10 -0.06", "P#4": "0.06 -0.11 -0.18", "P#5": "0.14 0.04 -0.14", "P#6": "-0.02 0.05 -0.04", "P#7": "0.04 0.05 0.02", "P#8": "0.14 0.05 -0.14", "P#9": "-0.06 0.01 0.05"}, "changes_of_bonds_with_those_moves": {"Be#1–P#3": -0.32, "Be#1–P#4": -0.32, "Be#1–P#5": -0.77, "Be#1–P#8": 1.11, "Si#2–P#6": 0.14, "Si#2–P#7": 0.15, "Si#2–P#8": -0.35}, "direction_of_Be#1's_move": "17° from a ⟨110⟩ direction", "isotopes_in_r²SCAN": [{"change": "³⁰Si in place of ²⁸Si at Si#2", "wavenumber_cm⁻¹": 362, "shift_cm⁻¹": -0.7}]}, {"r²SCAN_wavenumber_cm⁻¹": 271, "degeneracy": 1, "lies": "in the gap between the host's phonon bands, from 179 to 295 cm⁻¹", "motion": "It's mostly a motion of other atoms, with under a tenth of its kinetic energy on Be#1 and Si#2.", "shares_of_its_kinetic_energy": {"P#8": 0.22, "P#9": 0.18, "P#6": 0.11, "P#7": 0.1, "P#5": 0.08, "P#4": 0.07, "P#3": 0.07, "Be#1": 0.04}, "moves_for_a_longest_of_1": {"Be#1": "-0.35 0.66 0.38", "Si#2": "-0.08 -0.05 0.09", "P#3": "-0.28 0.46 -0.12", "P#4": "0.16 0.42 0.34", "P#5": "-0.30 0.45 0.28", "P#6": "-0.49 0.05 0.51", "P#7": "-0.45 -0.03 0.51", "P#8": "0.41 -0.81 -0.43", "P#9": "0.28 0.79 -0.32"}, "changes_of_bonds_with_those_moves": {"Be#1–P#3": 0.14, "Be#1–P#4": 0.13, "Be#1–P#8": 1.71, "Si#2–P#8": -0.23}}, {"r²SCAN_wavenumber_cm⁻¹": 247, "degeneracy": 1, "lies": "in the gap between the host's phonon bands, from 179 to 295 cm⁻¹", "shares_of_its_kinetic_energy": {"P#5": 0.27, "Be#1": 0.17, "P#8": 0.15, "P#9": 0.05, "P#3": 0.04, "Si#2": 0.03, "P#4": 0.03, "P#7": 0.02, "P#6": 0.02}, "moves_for_a_longest_of_1": {"Be#1": "-0.68 0.35 0.64", "Si#2": "0.18 0.04 -0.16", "P#3": "-0.22 0.14 0.06", "P#4": "-0.09 0.11 0.18", "P#5": "-0.48 -0.12 0.46", "P#6": "0.13 0.06 -0.13", "P#7": "0.15 0.05 -0.11", "P#8": "-0.07 0.49 0.08", "P#9": "0.19 -0.08 -0.21"}, "changes_of_bonds_with_those_moves": {"Be#1–P#8": 0.63}, "isotopes_in_r²SCAN": [{"change": "³⁰Si in place of ²⁸Si at Si#2", "wavenumber_cm⁻¹": 247, "shift_cm⁻¹": -0.3}]}, {"r²SCAN_wavenumber_cm⁻¹": 242, "degeneracy": 1, "lies": "in the gap between the host's phonon bands, from 179 to 295 cm⁻¹", "shares_of_its_kinetic_energy": {"P#4": 0.39, "Be#1": 0.12, "P#3": 0.12, "P#5": 0.07, "P#8": 0.05}, "moves_for_a_longest_of_1": {"Be#1": "-0.69 -0.46 -0.56", "Si#2": "0.04 0.04 0.09", "P#3": "-0.40 0.11 -0.35", "P#4": "-0.56 -0.52 -0.61", "P#5": "-0.35 -0.24 0.07", "P#6": "0.00 -0.01 0.12", "P#7": "0.10 0.04 0.07", "P#8": "-0.03 -0.28 -0.21", "P#9": "-0.02 0.09 0.03"}}, {"r²SCAN_wavenumber_cm⁻¹": 241, "degeneracy": 1, "lies": "in the gap between the host's phonon bands, from 179 to 295 cm⁻¹", "shares_of_its_kinetic_energy": {"P#3": 0.29, "P#5": 0.24, "Be#1": 0.11, "P#8": 0.1}, "moves_for_a_longest_of_1": {"Be#1": "0.17 -0.83 0.54", "Si#2": "-0.06 0.07 0.00", "P#3": "0.48 -0.57 0.44", "P#4": "0.06 -0.18 0.08", "P#5": "-0.36 -0.47 0.51", "P#6": "-0.06 0.03 -0.06", "P#7": "-0.07 0.03 0.02", "P#8": "0.21 -0.45 -0.08", "P#9": "-0.03 0.14 0.02"}, "changes_of_bonds_with_those_moves": {"Be#1–P#8": 0.2}}, {"r²SCAN_wavenumber_cm⁻¹": 206, "degeneracy": 1, "lies": "in the gap between the host's phonon bands, from 179 to 295 cm⁻¹", "shares_of_its_kinetic_energy": {"Si#2": 0.28, "P#6": 0.22, "P#9": 0.12, "P#8": 0.05, "P#7": 0.04}, "moves_for_a_longest_of_1": {"Be#1": "-0.09 0.11 0.20", "Si#2": "0.39 -0.89 0.24", "P#4": "0.03 0.06 0.04", "P#6": "0.46 -0.61 0.37", "P#7": "0.07 -0.34 0.03", "P#8": "-0.01 -0.37 0.21", "P#9": "0.34 -0.49 -0.15"}, "changes_of_bonds_with_those_moves": {"Be#1–P#8": 0.29}, "direction_of_Si#2's_move": "26° from a ⟨110⟩ direction", "isotopes_in_r²SCAN": [{"change": "³⁰Si in place of ²⁸Si at Si#2", "wavenumber_cm⁻¹": 204, "shift_cm⁻¹": -2.0}]}, {"r²SCAN_wavenumber_cm⁻¹": 205, "degeneracy": 1, "lies": "in the gap between the host's phonon bands, from 179 to 295 cm⁻¹", "shares_of_its_kinetic_energy": {"Si#2": 0.27, "P#7": 0.26, "P#6": 0.08, "P#9": 0.06, "P#8": 0.04}, "moves_for_a_longest_of_1": {"Be#1": "-0.17 0.05 -0.05", "Si#2": "-0.56 -0.46 -0.69", "P#3": "-0.06 0.06 -0.05", "P#4": "-0.05 -0.04 -0.03", "P#6": "-0.36 0.03 -0.35", "P#7": "-0.50 -0.52 -0.61", "P#8": "-0.25 -0.19 -0.19", "P#9": "-0.07 -0.25 -0.36"}, "changes_of_bonds_with_those_moves": {"Be#1–P#8": 0.17}, "direction_of_Si#2's_move": "10° from a ⟨111⟩ direction", "isotopes_in_r²SCAN": [{"change": "³⁰Si in place of ²⁸Si at Si#2", "wavenumber_cm⁻¹": 203, "shift_cm⁻¹": -1.9}]}], "light_atoms_in_r²SCAN": [{"atom": "Be#1", "neighbours_Å": {"P#3": 2.243, "P#4": 2.244, "P#5": 2.307, "P#8": 2.401}, "principal_axes": [{"axis": "0.71 0.00 0.71", "force_constant_eV/Å²": 6.52, "own_wavenumber_cm⁻¹": 443, "quartiles_cm⁻¹": [480, 480, 480]}, {"axis": "-0.21 -0.96 0.21", "force_constant_eV/Å²": 5.57, "own_wavenumber_cm⁻¹": 410, "quartiles_cm⁻¹": [400, 440, 440]}, {"axis": "-0.68 0.29 0.68", "force_constant_eV/Å²": 3.56, "own_wavenumber_cm⁻¹": 328, "quartiles_cm⁻¹": [250, 360, 360]}]}, {"atom": "Si#2", "neighbours_Å": {"P#6": 2.318, "P#7": 2.318, "P#8": 2.33, "P#9": 2.34}, "principal_axes": [{"axis": "-0.71 0.00 -0.70", "force_constant_eV/Å²": 11.8, "own_wavenumber_cm⁻¹": 338, "quartiles_cm⁻¹": [210, 410, 410]}, {"axis": "-0.61 -0.50 0.62", "force_constant_eV/Å²": 11.5, "own_wavenumber_cm⁻¹": 334, "quartiles_cm⁻¹": [180, 400, 400]}, {"axis": "0.35 -0.87 -0.35", "force_constant_eV/Å²": 11.2, "own_wavenumber_cm⁻¹": 329, "quartiles_cm⁻¹": [210, 400, 400]}]}], "bonds_by_method_with_64_sites_and_one_k_point_Å": {"mean from Be#1 to P#3, P#4 and P#5": {"r²SCAN": 2.264, "HSE06": 2.265, "PBEsol": 2.257, "RPBE": 2.24}, "mean from Si#2 to P#6, P#7, P#8 and P#9": {"r²SCAN": 2.325, "HSE06": 2.327, "PBEsol": 2.333, "RPBE": 2.323}}, "host_crystal": {"primitive_cell_Å": ["2.9534 -2.9534 0.0000", "-2.9534 0.0000 -2.9533", "2.9534 2.9534 0.0000"], "supercell_matrices": {"64 sites": [[-2, -4, -2], [-2, 0, 2], [-2, 0, -2]]}}, "run_times": ["r²SCAN relaxation, force constants and local modes, in VASP, in the small cell, on a 2×2×2 k-mesh (64 atoms): 12,999 s on 32 vCPUs (Intel Xeon).", "r²SCAN relaxation and displacements, in VASP, in the small cell (64 atoms): 1,179 s on 16 vCPUs (AMD EPYC).", "HSE06 relaxation and displacements, in VASP, in the small cell (64 atoms): 2,661 s on 32 vCPUs (AMD EPYC).", "PBEsol relaxation and displacements, in VASP, in the small cell (64 atoms): 560 s on 16 vCPUs (AMD EPYC).", "RPBE relaxation and displacements, in VASP, in the small cell (64 atoms): 351 s on 16 vCPUs (Intel Xeon).", "r²SCAN single point at another spin, in VASP, in the small cell (64 atoms): 203 s on 16 vCPUs (AMD EPYC)."]}